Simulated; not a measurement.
{"property": "how strain changes a point defect's energies", "host": "zircon-type ZrSiO4", "formula": "ZrSiO4", "defect": "N on a site of O paired with a vacancy of O", "symbol": "N_O–v_O", "method": "Plane-wave PAW DFT, in a supercell of 180 sites with one k-point away from Γ, Gaussian smearing of 0.01 eV and no symmetry, at 0 K and without vibrations, dispersion or spin–orbit coupling. Each charge starts from its own lowest site, structure and spin, which a search of many sites, rebonded shapes and random moves had found in r²SCAN and HSE06, without strain and with an older build. HSE06 relaxed the atoms to 0.005 eV/Å without strain, and to 0.01 at each strain of the series. DD-r²SCAN and r²SCAN each moved the atoms again, without strain. Each method has its own lattice and elastic constants, and its cutoff's middle is 510 eV in HSE06, 570 eV in DD-r²SCAN and 570 eV in r²SCAN. DD-r²SCAN is a dielectric-dependent global hybrid on r²SCAN, whose 25.7% of exact exchange is the inverse of r²SCAN's optical permittivity. Each relaxed cell was searched for lower electronic states. A strained one starts from the unstrained structure and magnetic order, so another form may come lower under strain. Dipoles come from the stress less the perfect supercell's, averaged over the defect's own symmetry. Charged formation energies have Kumagai and Oba's correction, with r²SCAN's static permittivity and its slope in the strain. Their dipoles take the band edge's own slope, in place of the program's estimated offset.", "known_error": "Against measurements, and as a share of their mean size, HSE06 missed the volumes of 12 dopants in Si, Ge, GaAs and diamond by 20% on average, the pressure shifts of 16 levels in Si, Ge, GaAs and InP by 19%, and the traceless dipoles of 6 defects in Si and diamond by 26%, with every clear sign right. Most of those levels' shifts are largely the band's own. No other host was checked, and so no oxide or nitride.", "definitions": "Strain and stress are positive in tension. The conventional cell's a lies along x and its b in the plane of x and y, and tensors are listed as xx, yy, zz, yz, xz and xy. The elastic dipole is minus the formation energy's slope in the strain, with the atoms' chemical potentials fixed. The relaxation volume is that energy's slope in the pressure, where 1 Å³ is 6.24 meV/GPa. It's the crystal's change of volume at a fixed number of sites. An atom's listed neighbours are only its nearest, and may leave out bonds that are over about a tenth longer. So these volumes and the series leave out the new site that a vacancy's atom may take elsewhere, which its formation volume and enthalpy would include. A charged defect's values depend on where its electrons go, and have the Fermi level tied to the valence band's top unless they name the conduction band. Where a strain splits either edge, dipoles and slopes take its mean, while the series takes the highest valence state and the lowest conduction one. Under biaxial strain the crystal is a film on the named plane with a free face, and under uniaxial stress a bar along the named direction with free sides, both by linear elasticity. Slopes are for the printed orientation under each equivalent plane or direction. The series takes at each sign the one that lowers the energy most, as if the defect could turn. Each charge is oriented and turned by itself, so the difference of two charges' printed slopes needn't be a level's. The values hold only for the printed form and its copies under the host's symmetry. Any form on an unlike site or along an unlike bond wasn't strained, though it can lie close in energy and have slopes of the other sign.", "notes": ["At the charge -3: Another spin lay close in the search, so the spin is uncertain.", "At the charge -3: In the search this pair lay above its separated parts at every Fermi level, so it isn't bound, and would last only while they can't move.", "By the search it can also take the charge +1, +2, +3 and +4, at which it wasn't strained."], "host_crystal": {"space_group": "I4_1/amd", "a_b_c_Å": {"HSE06": [6.616, 6.616, 5.966], "DD-r²SCAN": [6.585, 6.585, 5.952], "r²SCAN": [6.623, 6.623, 5.988]}, "volume_per_atom_Å3": {"HSE06": 10.88, "DD-r²SCAN": 10.75, "r²SCAN": 10.94}, "bulk_modulus_GPa": {"HSE06": 223, "DD-r²SCAN": 238, "r²SCAN": 223}, "elastic_constants_in_HSE06_GPa": {"C11": 415, "C12": 65, "C13": 156, "C33": 491, "C44": 111, "C66": 50}, "band_gap_eV": {"HSE06": 6.49, "DD-r²SCAN": 7.79, "r²SCAN": 5.24}, "gap_under_pressure_meV_per_GPa": {"HSE06": 27.5, "DD-r²SCAN": 26.8, "r²SCAN": 27.6}, "dipole_to_add_per_unit_charge_for_the_conduction_band_in_HSE06_eV": [6.3, 6.3, 5.6, 0.0, 0.0, 0.0]}, "states": [{"charge": -1, "net_spin_μB": 0, "structure_in_HSE06": {"point_group_within_0.1_Å": "m", "in_words": "One N has 1 Si at 1.68 Å and 2 Zr at 2.04 to 2.10 Å, and lies 0.16 Å from a site of O, which in the perfect crystal has 3 neighbours at a mean 2.01 Å. A site of O, which in the perfect crystal has 3 neighbours at a mean 2.01 Å, is empty, with 1 Si at 1.41 Å, 1 Zr at 2.08 Å and 1 Zr at 2.24 Å from its middle.", "nearest_atoms_Å": ["N 0.00 0.41 1.09", "Si 0.00 -1.43 -2.06", "Si 0.00 1.61 2.26", "Zr 0.00 -1.60 0.82", "Zr 0.00 1.62 -0.63"]}, "Bader_charges_and_volumes_in_HSE06": "N -1.96 e and 15.4 Å³; the perfect host's O -1.53 e and 13.3 Å³; the perfect host's Si +3.30 e and 2.8 Å³; the perfect host's Zr +2.81 e and 9.5 Å³", "elastic_dipole_eV": {"HSE06": [0.9, -0.9, -2.0, -1.5, 0.0, 0.0], "DD-r²SCAN": [1.0, -1.2, -1.8, -1.7, 0.0, 0.0], "r²SCAN": [1.0, -1.0, -1.7, -1.7, 0.0, 0.0]}, "relaxation_volume_Å3": {"HSE06": -0.3, "DD-r²SCAN": -0.3, "r²SCAN": -0.3}, "relaxation_volume_with_the_Fermi_level_at_the_conduction_band_Å3": {"HSE06": -4.7, "DD-r²SCAN": -4.6, "r²SCAN": -4.7}, "slopes_of_the_formation_energy": {"meV_per_%_of_biaxial_strain": {"(0 0 1)": {"HSE06": -13, "DD-r²SCAN": -10, "r²SCAN": -11}}, "meV_per_%_of_strain_under_uniaxial_stress": {"[1 0 0]": {"HSE06": -16, "DD-r²SCAN": -16, "r²SCAN": -15}, "[0 1 0]": {"HSE06": 3, "DD-r²SCAN": 7, "r²SCAN": 5}}}}, {"charge": -3, "net_spin_μB": 0, "structure_in_HSE06": {"point_group_within_0.1_Å": "1", "in_words": "One N has 1 Si at 1.65 Å and 2 Zr at 2.06 to 2.11 Å, and lies on a site of O, which in the perfect crystal has 3 neighbours at a mean 2.01 Å. A site of O, which in the perfect crystal has 3 neighbours at a mean 2.01 Å, is empty, with 1 Si at 1.36 Å, 1 Zr at 1.49 Å and 1 Zr at 2.28 Å from its middle. The host's other largest moves are Zr by 0.64 Å.", "nearest_atoms_Å": ["N -1.04 0.60 -0.78", "Si 1.04 0.34 1.76", "Zr 1.04 -2.06 0.50", "Si -2.25 0.62 0.35", "Zr 0.98 0.60 -1.17", "Zr -2.19 0.61 -2.55"]}, "Bader_charges_and_volumes_in_HSE06": "N -1.97 e and 15.1 Å³", "elastic_dipole_eV": {"HSE06": [7.4, 6.6, 17.7, 0.0, -2.1, 0.6], "DD-r²SCAN": [8.3, 5.5, 18.7, -0.5, -2.1, 0.5], "r²SCAN": [7.5, 5.2, 17.5, -0.4, -1.9, 0.5]}, "relaxation_volume_Å3": {"HSE06": 6.6, "DD-r²SCAN": 6.3, "r²SCAN": 6.3}, "relaxation_volume_with_the_Fermi_level_at_the_conduction_band_Å3": {"HSE06": -6.6, "DD-r²SCAN": -6.6, "r²SCAN": -7.0}, "slopes_of_the_formation_energy": {"meV_per_%_of_biaxial_strain": {"(0 0 1)": {"HSE06": -28, "DD-r²SCAN": -19, "r²SCAN": -14}}, "meV_per_%_of_strain_under_uniaxial_stress": {"[1 0 0]": {"HSE06": -18, "DD-r²SCAN": -24, "r²SCAN": -19}, "[0 1 0]": {"HSE06": -9, "DD-r²SCAN": 6, "r²SCAN": 5}}}}], "levels": [{"transition": "(-1/-3)", "notes": ["These charges' lowest forms are different centres, on unlike sites, along unlike axes or with their parts exchanged. So this level and its shifts hold only if the defect can move from one to the other.", "In r²SCAN it lies outside the gap."], "above_the_valence_band_eV": {"HSE06": 6.33, "DD-r²SCAN": 7.12, "r²SCAN": 5.45}, "growth_of_its_distance_from_the_valence_band_meV_per_GPa": {"HSE06": 21, "DD-r²SCAN": 21, "r²SCAN": 20}, "growth_of_its_distance_from_the_conduction_band_meV_per_GPa": {"HSE06": 6, "DD-r²SCAN": 6, "r²SCAN": 7}}], "agreement_of_the_methods": "Each of the defect's volumes and slopes has 3 methods. Of the 10 that aren't close to zero, they differ on the sign of 1 (the uniaxial slope for the charge -3 on [0 1 0]), and their range is a median 11% of the largest size. They agree on the order of the charges' volumes.", "series_in_HSE06": {"hydrostatic_pressure": {"volume_change_%": [-1.5, 0.0, 1.5], "pressure_GPa": [3.49, 0.0, -3.21], "band_gap_eV": [6.585, 6.493, 6.4], "charge_-1": {"change_in_formation_energy_meV": [-13, 0, -1], "mean_distance_from_N_to_its_1_nearest_Si_Å": [1.668, 1.675, 1.682], "mean_distance_from_an_empty_site_of_O_to_its_neighbours_Å": [1.892, 1.91, 1.928]}, "charge_-3": {"change_in_formation_energy_meV": [126, 0, -154], "mean_distance_from_N_to_its_1_nearest_Si_Å": [1.641, 1.648, 1.654], "mean_distance_from_an_empty_site_of_O_to_its_neighbours_Å": [1.704, 1.713, 1.722]}, "(-1/-3)_between_different_centres_above_the_valence_band_eV": [6.399, 6.329, 6.252]}, "biaxial_strain_on_(0 0 1)": {"strain_%": [-2.0, -1.0, 0.0, 1.0, 2.0], "stress_GPa": [-8.5, -4.03, 0.0, 3.61, 6.8], "volume_change_per_unit_strain": 1.37, "band_gap_eV": [6.677, 6.583, 6.493, 6.401, 6.307], "rise_of_the_valence_top_beyond_its_mean_slope_meV": [0, 2, 0, 2, 7], "charge_-1": {"change_in_formation_energy_meV": [-15, 1, 0, -24, -66], "mean_distance_from_N_to_its_1_nearest_Si_Å": [1.664, 1.67, 1.675, 1.679, 1.684], "mean_distance_from_an_empty_site_of_O_to_its_neighbours_Å": [1.882, 1.896, 1.91, 1.924, 1.937]}, "charge_-3": {"change_in_formation_energy_meV": [3, 10, 0, -54, -139], "mean_distance_from_N_to_its_1_nearest_Si_Å": [1.638, 1.643, 1.648, 1.652, 1.656], "mean_distance_from_an_empty_site_of_O_to_its_neighbours_Å": [1.709, 1.711, 1.713, 1.714, 1.715]}, "(-1/-3)_between_different_centres_above_the_valence_band_eV": [6.338, 6.334, 6.329, 6.314, 6.293]}, "uniaxial_stress_along_[1 0 0]_unless_another_is_named": {"strain_%": [-1.0, 0.0, 1.0], "stress_GPa": [-3.79, 0.0, 3.49], "volume_change_per_unit_strain": 0.65, "band_gap_eV": [6.536, 6.493, 6.449], "charge_-1": {"direction": ["[0 1 0]", null, "[1 0 0]"], "change_in_formation_energy_meV": [-9, 0, -18], "mean_distance_from_N_to_its_1_nearest_Si_Å": [1.672, 1.675, 1.677], "mean_distance_from_an_empty_site_of_O_to_its_neighbours_Å": [1.895, 1.91, 1.908]}, "charge_-3": {"direction": ["[0 1 0]", null, "[1 0 0]"], "change_in_formation_energy_meV": [-3, 0, -29], "mean_distance_from_N_to_its_1_nearest_Si_Å": [1.646, 1.648, 1.65], "mean_distance_from_an_empty_site_of_O_to_its_neighbours_Å": [1.711, 1.713, 1.712]}, "(-1/-3)_between_different_centres_above_the_valence_band_eV": [6.332, 6.329, 6.324]}}, "run_times": ["HSE06 relaxation and search for lower states of the perfect supercell, in the DFT code (180 atoms): 40 s on one H100.", "HSE06 relaxation and search for lower states, in the DFT code, 2 runs (179 atoms): 37 to 105 s each on one H100.", "HSE06 relaxations and searches for lower states under strain of the perfect supercell, in the DFT code, 4 runs (180 atoms): 57 to 122 s each on one H200.", "HSE06 relaxations and searches for lower states under strain, in the DFT code, 2 runs (179 atoms): 322 to 597 s each on one H100.", "DD-r²SCAN relaxation and search for lower states of the perfect supercell, in the DFT code (180 atoms): 60 s on one H100.", "DD-r²SCAN relaxation and search for lower states, in the DFT code, 2 runs (179 atoms): 54 to 186 s each on one H100.", "r²SCAN relaxation and search for lower states of the perfect supercell, in the DFT code (180 atoms): 416 s on 8 vCPUs (AMD EPYC).", "r²SCAN relaxation and search for lower states, in the DFT code, 2 runs (179 atoms): 333 to 2,556 s each on 8 vCPUs (AMD EPYC 9755)."]}